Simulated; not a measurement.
{"property": "nucleation of a metal on a surface: a small cluster, flat against heaped", "metal": "Mg", "atoms": 6, "substrate": "bare tetragonal W₂N(001), of the β-Mo₂N type", "series": ["Mg clusters on bare tetragonal W₂N(001), of the β-Mo₂N type, by the number of atoms", "Clusters of 6 atoms on bare tetragonal W₂N(001), of the β-Mo₂N type, by the metal", "Clusters of 6 Mg atoms, by the substrate"], "slab": "The slab was cut from the bulk crystal, with 4 atomic layers. The lowest 2 are held at the bulk's places. Its cell has 96 atoms. This ordered crystal is a model of the cubic phase, whose N atoms are disordered. So a structure in which the slab's atoms have moved far can count some of that gain as binding.", "method": "Plane-wave PAW DFT, with a dipole correction, a 3×3 k-mesh and 0.15 eV of Gaussian smearing, from which the energies are extrapolated to none. PBEsol (cutoff 510 eV) chose the structures. r²SCAN+rVV10 (510 eV) and RPBE (510 eV) relaxed those again wherever they give a value, with no wider search. All are on r²SCAN+rVV10's lattice. In the DFT code each final energy had a search for lower electronic states with collinear spins, which doesn't try every magnetic order. There is no spin–orbit, zero-point or thermal term, and no vibrations were calculated. The free atom is in each method's lowest state, which needn't be the real atom's.", "search": "The learned potentials PET-MAD-S v1.6.0 and PET-OMat-S v1.0.0 (with D3) and a third one relaxed 490 random, grown and altered starts, and any that split or came within 4.3 Å of its periodic image was dropped. PBEsol at 450 eV on a 2×2 k-mesh shifted off Γ began to relax 21 of their low structures, and went on with 7, of which 3 had the full settings. A potential also chose some of the relaxations' steps, but every structure here ends on DFT's own forces (at most 0.06 eV/Å, or 0.08 in the other relaxed methods).", "definitions": "A cluster is heaped if an atom sits on top of others, or stands over 1.2 Å above one and clearly further from the slab, so an upright one counts. Any other is called flat, and can be tilted, puckered or even three-dimensional. Either may be a saddle. One under which a bond of the slab has parted counts apart, as reacted. Reactions, alloying and defects weren't searched for. But for their difference, the energies are of the lower of flat and heaped, and a positive binding is a gain.", "known_errors": "This method missed our own marks against measurements. In r²SCAN+rVV10, dimers' binding on metals had a median error of 47% (0.09 eV; always guessing the measured median gives 34%), too strong in 6 of 14, with the right sign in 10 of 11 changes over 0.1 eV. Lone atoms' binding, nearly all on metals, had a median error of 26% (0.53 eV; always guessing the measured median gives 15%), too strong in 21 of 26, with the right sign in 48 of 62 changes over 0.1 eV. Whether the flat cluster of six is the lower gave the observed wetting in 50 of 59 pairs, and wrongly said 'wets' in 9 and 'does not wet' in 0, while guessing that metals alone are wetted gets 50. No nitride, silica or passivated face was among these. A search of twice the effort from another seed, on 25 random pairs of this sort, ended over 0.1 eV lower for 8 of 129 structures and as much higher for 1 (by at most 1.2 eV, or 11% of that one's binding against free atoms). It found 6 forms that the first hadn't, and missed 3. With a denser mesh (and a metal one layer thicker) or a wider sheet, the binding per atom of 12 clusters of four against free atoms moved by at most 0.09 eV (2%). Heaped less flat moved by at most 0.11 eV (10% of its mean size), but for one case whose new search missed the lowest heap, by 2.0 eV.", "doubts": ["Some of these results are doubtful; see the notes after them."], "energies_eV": {"heaped less flat, for the whole cluster (positive if flat is lower)": {"PBEsol": 1.37, "r²SCAN+rVV10": 1.47, "RPBE": 0.93}, "binding per atom, against lone adatoms": {"PBEsol": 0.28, "r²SCAN+rVV10": 0.31, "RPBE": 0.3}, "binding of the last atom, against a lone adatom": {"PBEsol": 0.31, "r²SCAN+rVV10": 0.31, "RPBE": 0.29}, "energy per atom over the bulk metal": {"PBEsol": -0.65, "r²SCAN+rVV10": -0.7, "RPBE": -0.4}, "binding per atom, against free atoms": {"PBEsol": 2.37, "r²SCAN+rVV10": 2.52, "RPBE": 1.74}, "binding against two clusters, of 4 and 2 atoms": {"PBEsol": 0.42, "r²SCAN+rVV10": 0.3, "RPBE": 0.34}, "binding against two clusters, of 3 and 3 atoms": {"PBEsol": 0.54, "r²SCAN+rVV10": 0.6, "RPBE": 0.53}}, "agreement_on_the_sign": {"heaped less flat, for the whole cluster (positive if flat is lower)": "all 3 methods agree", "binding per atom, against lone adatoms": "all 3 methods agree"}, "structures_in_PBEsol": {"surface_cell_ang": [[12.1, 0.0], [0.0, 12.1]], "flat": {"shape": "planar", "raised_atoms": 0, "distances_between_neighbours_ang": [3.01, 3.01, 3.05, 3.05, 3.14, 3.14], "each_atom's_nearest_in_the_slab_ang": ["N 2.11", "W 2.86, W 2.89, W 2.91, W 2.94", "W 2.86, W 2.89, W 2.91, W 2.94", "W 2.85, W 2.87, W 2.94, W 2.95", "N 2.13", "W 2.85, W 2.87, W 2.94, W 2.95"], "heights_over_the_clean_slab's_highest_atom_but_H_ang": [1.79, 1.7, 1.7, 1.7, 1.84, 1.7], "largest_move_of_a_slab_atom_but_H_ang": 0.32, "bader_charge_e": 6.66, "atoms'_Hirshfeld_moments_muB": [0.0, 0.0, 0.0, 0.0, 0.0, 0.0], "moment_of_the_cell_muB": 0.0, "work_function_eV": 3.39, "binding_within_the_cluster_lifted_off_and_frozen_eV": 1.55, "binding_of_that_frozen_cluster_to_the_slab_eV": 12.68, "distance_to_its_periodic_image_ang": 6.0, "atoms_from_its_middle_ang": ["Mg 0.53 -0.53 0.05", "Mg 0.57 -3.54 -0.04", "Mg 3.54 -0.57 -0.04", "Mg -2.52 -0.50 -0.04", "Mg -2.63 2.63 0.10", "Mg 0.50 2.52 -0.04"], "nearest_slab_atoms_ang": ["N 0.55 -0.55 -2.06", "N -2.51 2.51 -2.03", "W -4.06 0.93 -1.96", "W -0.93 4.06 -1.96", "W 2.03 -5.05 -1.98", "W 5.05 -2.03 -1.98", "W 2.15 1.11 -1.93", "W -1.11 -2.15 -1.93", "W 2.05 -2.05 -2.06", "W -4.01 4.01 -2.09", "W -0.95 -5.06 -2.05", "W 5.06 0.95 -2.05", "W -4.02 -2.04 -2.05", "W 2.04 4.02 -2.05", "W -0.97 0.97 -2.07"]}, "heaped": {"shape": "three-dimensional", "raised_atoms": 1, "distances_between_neighbours_ang": [3.04, 3.05, 3.09, 3.09, 3.12, 3.12, 3.13, 3.14, 3.15], "each_atom's_nearest_in_the_slab_ang": ["N 2.16", "W 2.89, W 2.91, W 2.97, W 3.01", "W 2.89, W 2.92, W 2.98, W 2.99", "N 2.16", "W 2.88, W 2.88, W 2.91, W 2.95", "W 4.37"], "heights_over_the_clean_slab's_highest_atom_but_H_ang": [1.87, 1.76, 1.75, 1.86, 1.7, 4.02], "largest_move_of_a_slab_atom_but_H_ang": 0.29, "bader_charge_e": 5.16, "atoms'_Hirshfeld_moments_muB": [0.0, 0.0, 0.0, 0.0, 0.0, 0.0], "moment_of_the_cell_muB": 0.0, "work_function_eV": 3.62, "binding_within_the_cluster_lifted_off_and_frozen_eV": 2.29, "binding_of_that_frozen_cluster_to_the_slab_eV": 10.57, "distance_to_its_periodic_image_ang": 6.0, "atoms_from_its_middle_ang": ["Mg -2.35 1.90 -0.29", "Mg 0.76 1.73 -0.40", "Mg -2.25 -1.22 -0.41", "Mg 0.78 -1.42 -0.30", "Mg 3.82 -1.25 -0.46", "Mg -0.77 0.26 1.86"], "nearest_slab_atoms_ang": ["N 0.80 -1.29 -2.45", "N -2.24 1.80 -2.45", "W 5.30 -2.77 -2.40", "W 2.36 0.34 -2.36", "W -3.79 0.21 -2.38", "W -0.65 3.34 -2.37", "W 5.31 0.22 -2.48", "W -0.82 -2.83 -2.38", "W 2.32 -2.77 -2.49", "W -3.75 3.28 -2.52", "W -0.72 0.25 -2.51", "W -3.75 -2.77 -2.47", "W 2.30 3.28 -2.47"]}}, "lone_adatom": {"binding_against_the_free_atom_eV": {"PBEsol": 2.09, "r²SCAN+rVV10": 2.21, "RPBE": 1.43}, "in_PBEsol": {"each_atom's_nearest_in_the_slab_ang": ["W 2.88, W 2.88, W 2.92, W 2.92"], "heights_over_the_clean_slab's_highest_atom_but_H_ang": [1.69], "largest_move_of_a_slab_atom_but_H_ang": 0.07, "bader_charge_e": 1.01, "atoms'_Hirshfeld_moments_muB": [0.0], "moment_of_the_cell_muB": 0.0, "work_function_eV": 3.87}}, "free_atom's_unpaired_electrons": {"PBEsol": 0.0, "r²SCAN+rVV10": 0.0, "RPBE": 0.0}, "bulk_metal_cohesive_energy_eV": {"PBEsol": 1.72, "r²SCAN+rVV10": 1.82, "RPBE": 1.33}, "clean_slab_in_PBEsol": {"work_function_eV": 4.0}, "other_runs": "Those of the lone adatom, the clean slab and the other references are in this pair's record of two atoms, and each smaller cluster's in its own.", "notes_on_the_results": {"doubts": ["With 4, 5 and 6 Mg a learned potential gave a lower structure that came too near its periodic image, such as an endless chain, so a larger cell may hold a lower and longer shape.", "The program questioned the state or energy of the lone adatom in r²SCAN+rVV10 (unconfirmed_state), the flat cluster of 5 in r²SCAN+rVV10 (unconfirmed_state), the flat cluster in r²SCAN+rVV10 (unconfirmed_state) and the heaped cluster in r²SCAN+rVV10 (unconfirmed_state).", "The clean slab is magnetic in r²SCAN+rVV10, which may be an artefact, and the energies there include whatever of that magnetism the metal quenches."]}, "run_times": ["relaxations with a learned potential, and not DFT, 5 runs (102 atoms): 1 to 35 s each on one shared H100.", "search for a cluster's structures on the learned potential PET-MAD-S v1.6.0 (102 atoms): 560 s on 8 vCPUs (AMD EPYC).", "search for a cluster's structures on the learned potential PET-OMat-S v1.0.0 (102 atoms): 362 s on 8 vCPUs (AMD EPYC).", "PBEsol points of a first look at a cluster, in the DFT code, 7 runs (102 atoms): 10 to 19 s each on one H100.", "PBEsol points of a first look at a cluster (first steps chosen on PET-MAD-S v1.6.0, corrected to them), in the DFT code, 3 runs (102 atoms): 19 to 21 s each on one H100.", "PBEsol points of a first look at a cluster (first steps chosen on PET-OMat-S v1.0.0, corrected to them), in the DFT code, 11 runs (102 atoms): 17 to 25 s each on one H100.", "PBEsol points that relax a cluster (first steps chosen on PET-OMat-S v1.0.0, corrected to them), in the DFT code, 5 runs (102 atoms): 15 to 36 s each on one H100.", "PBEsol points that relax a cluster (first steps chosen on PET-MAD-S v1.6.0, corrected to them), in the DFT code (102 atoms): 21 s on one H100.", "PBEsol points that relax a cluster, with the search for lower states (first steps chosen on PET-OMat-S v1.0.0, corrected to them), in the DFT code, 3 runs (102 atoms): 42 to 44 s each on one H100.", "r²SCAN+rVV10 points that relax a cluster, with the search for lower states (first steps chosen on PET-OMat-S v1.0.0, corrected to them), in the DFT code, 2 runs (102 atoms): 192 to 216 s each on one H100.", "RPBE points that relax a cluster, with the search for lower states (first steps chosen on PET-OMat-S v1.0.0, corrected to them), in the DFT code, 2 runs (102 atoms): 46 to 51 s each on one H100.", "PBEsol single points of a cluster lifted off its slab, with the search for lower states, in the DFT code, 2 runs (6 atoms): 9 to 11 s each on one H100."]}